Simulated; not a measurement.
{"reaction": "InCl3 + SiH2 → In(SiH2Cl)Cl2", "what": "Insertion in the gas: SiH2 inserts into the In–Cl bond.", "about": "One reaction of two uncharged molecules in the gas. The first is a precursor for atomic layer or chemical vapour deposition, a fragment of one or the product of its earlier exchanges, and the other a co-reactant, etchant, by-product or radical that it may meet. Such reactions run where doses overlap, and are only analogues of those on a surface. The reaction was listed by rule, so the same pair may react faster in another way, and its molecules may never have been made. Each is taken as a monomer, though some, such as BH3 and many of Al's, dimerise. Formulas show which atoms are joined, and no multiple bonds.", "method": {"program": "PySCF 2.15.1, in Gaussian basis sets with density fitting. Elements beyond Kr have scalar-relativistic core potentials, and lighter ones no relativity.", "search": "The learned potential OrbMol-v2 searched each molecule's shapes, conformers and spins. It sought the path from random guesses with the bonds half made, and by drawing the free molecules together, and followed each saddle down on both sides. Isomers of one complex are taken to interconvert freely.", "structures": "The lowest few forms of each molecule and the lowest path's saddles were relaxed in ωB97X-D3(BJ), in def2-TZVP with def2-SVP on C and H. So were that path's intermediates, and the reactants' complex and the deepest one where the potential binds them by over 34 kJ/mol, in one whole spin. That functional also gave the harmonic vibrations (by finite differences), the dipoles, the Mayer bond orders and the Hirshfeld charges, whose free atoms are spherical, spin-restricted Hartree–Fock ones.", "energies": "Single points on those structures in def2-TZVPD, with no counterpoise correction. ωB97M-V is the main method, and each molecule has the spin that is lowest in it. Open shells are unrestricted, and so is a singlet saddle, pair's complex or molecule with a partly filled d shell, where ωB97X-D3(BJ) finds that lower. Those states were tested for stability only in that functional, from which the others start. The d⁰ molecules of Cr, Ru and Os were tested too, unless a doubt says otherwise, but are taken as open shells only where all four functionals prefer that by 8 kJ/mol or more, since exact exchange favours it. Other singlet molecules are restricted and untested. r²SCAN has no exact exchange, and usually puts barriers too low. Spin–orbit coupling is left out, but for the levels of free O, OH and halogen atoms, which are from separate first-order PBE0 runs in our DFT code.", "CCSD(T)": "On restricted Hartree–Fock orbitals with a frozen core, in def2-TZVPP, plus MP2's change on going to def2-QZVPP. It isn't extrapolated to a complete basis. Transition metals' outer s and p shells, and the d shells of Ga to Br and In to I, are correlated in these valence bases with no counterpoise correction, which overbinds their saddles and complexes (by up to 26 kJ/mol, or 39%, in a few tests in MP2).", "thermal_terms": "Ideal gases at 1 bar, of rigid rotors with unscaled harmonic vibrations, each in one conformer. The entropy of modes under about 100 cm⁻¹ is damped by Grimme's formula. All the methods share these terms.", "rates": "Transition-state theory from the free reactants over each saddle, with Eckart's tunnelling. That is in series with their meeting, as hard spheres 5 Å across, and with the products' parting, by detailed balance with such a meeting (or for a single product, with its falling apart at kT/h). They're forward rates, in the limit of high pressure, with any complex in a steady state. An error of 10 kJ/mol changes one eightfold at 300 °C. The shared entropies' error can be tenfold too, and isn't in the spread."}, "known_errors": ["Against measurements on small molecules, ωB97M-V missed three of our five marks. Its reaction enthalpies are off by 7 kJ/mol on average (8%) in 27 cases with no transition metal, which passed, and by 20 (24%) in 14 with one, which missed. Its 16 rates of abstraction are off threefold on average, which passed. Its 12 other rates are off twentyfold, and their changes between like cases by 106%, which missed. The worst are its only two of transition metals: Ti(NMe2)4 with NH3 is ten million times too slow, for no known reason, and Fe(CO)4 with H2, which changes spin, 20,000 times too fast. Its 20 activation energies are off by 7 kJ/mol (42%), which missed. In that order CCSD(T), which lacks that Ti case, is off by 6%, 16%, elevenfold, eightfold and 21%. Four more cases have no calculated rate. Nearly all the rates are of silanes and germanes, and none is of Mo, W, Ru, Rh or Ir, nor of an exchange between centres, a silylation, an addition to an oxo or a transfer of O.", "In 47 random cases with a rate, most of them small, a separate search from other random starts gave one over ten times higher in 1 (2%), by 300,000 times, and over ten times lower in 2.", "DFT refines only the potential's lowest saddle for a stage, unless that fails. "], "molecules": {"InCl3": {"spin": "singlet", "reacting_bonds": ["In–Cl 2.28 Å, order 1.06"], "charges_e": ["In +0.67"], "dipole_D": 0.01, "symmetry_number": 6}, "SiH2": {"spin": "singlet", "dipole_D": 0.27, "symmetry_number": 2}, "In(SiH2Cl)Cl2": {"spin": "singlet", "reacting_bonds": ["In–Si 2.53 Å, order 0.91", "Si–Cl 2.05 Å, order 1.15"], "charges_e": ["In +0.52", "Si +0.22"], "dipole_D": 3.25, "symmetry_number": 1}}, "the_parted_bond_in_the_product": "In–Cl 3.72 Å, order 0.03", "reaction_enthalpy_at_298_K_kJ_mol": {"ωB97M-V": -247.4, "PW6B95-D3(BJ)": -259.6, "PBE0-D3(BJ)": -271.3, "r²SCAN-D4": -275.7, "CCSD(T)": -245.8, "range": "29.9 kJ/mol, 12% of their mean size", "signs": "agree"}, "of_which_zero_point_kJ_mol": 16.5, "reaction_entropy_at_298_K_J_mol_K": -138.6, "ωB97M-V_reaction_free_energy_at_1_bar_kJ_mol": {"100 °C": -195.0, "200 °C": -180.3, "300 °C": -165.6, "400 °C": -151.0}, "paths": [{"whole_spin": "singlet", "tries": 64, "path": "The lowest found. A lower one may exist.", "stages": [{"no_barrier": "On the potential the free reactants can fall together into the product with no barrier. ωB97X-D3(BJ) single points at 25 places on that approach, from +0 to -289 kJ/mol over those molecules in their lowest spins, show none over 4 kJ/mol, though one between two of them wouldn't show, and that functional and basis tend to bind more than ωB97M-V does."}]}], "rates": {"no_saddle": "The methods enter only by the reaction's free energy, so their agreement says nothing of the rate's error.", "°C": [100, 200, 300, 400], "log10_rate_constant_cm3_per_molecule_and_s": {"hard spheres": [-9.4, -9.3, -9.3, -9.2]}, "ωB97M-V_log10_chance_per_collision": [0.0, 0.0, 0.0, 0.0], "ωB97M-V_limited_at_300_°C_by": "the reactants' meeting, so this is only a ceiling, and the need to line up can make the real rate far lower"}, "doubts": ["A single product has to lose its energy in collisions, so at a reactor's low pressure the rate can be far lower, or the product may fall apart in another way."], "run_times": ["search over shapes, conformers and spins, with the learned potential OrbMol-v2, 3 runs (3 to 7 atoms): 13 to 22 s each on 4 vCPUs (AMD EPYC, Intel Xeon).", "ωB97X-D3(BJ) relaxations and vibrations, and single points in four functionals, in PySCF, 2 runs (4 to 7 atoms): 74 to 266 s each on 8 vCPUs (AMD EPYC).", "ωB97X-D3(BJ) relaxations and vibrations, and single points in four functionals, in PySCF (3 atoms): 13 s on 4 vCPUs (AMD EPYC).", "search for a reaction's path, with the learned potential OrbMol-v2 (7 atoms): 78 s on 16 vCPUs (Intel Xeon).", "ωB97X-D3(BJ) single points along a path, in PySCF (7 atoms): 110 s on 8 vCPUs (AMD EPYC).", "CCSD(T) in a triple-zeta basis, and MP2 in that and a quadruple-zeta one, in PySCF, 2 runs (4 to 7 atoms): 120 to 556 s each on 8 vCPUs (AMD EPYC).", "CCSD(T) in a triple-zeta basis, and MP2 in that and a quadruple-zeta one, in PySCF (3 atoms): 7 s on 4 vCPUs (AMD EPYC)."]}